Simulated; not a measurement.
{"series": "Thermal ALD on CoSi₂(110) from Co(EtCp)2", "what_changes": "the co-reactant", "about": "These values are gathered from the members' own records, and the series may have further members that aren't given here. A pair of members is compared in the methods that have both. The methods disagree on it if two put it in opposite orders, each by more than any stated margin, and it's otherwise too close to tell if one is within that margin. Signs are counted likewise. A percentage is null where the mean size is within the margin. Agreement between methods doesn't show that they're right.", "quantities": [{"quantity": "the lowest temperature at which the film grows, limited or not, in K", "methods_and_checks": ["Our own mean-field simulations of thermal ALD on one face of the film, every 25 °C from 50 to 650 °C, with rate constants from plane-wave DFT: rev-vdW-DF2's structures and vibrations, and each functional's single points. Doses are 10 Pa of the precursor for 2 s and 100 Pa of each co-reactant for 10 s. optB88-vdW is close kin to rev-vdW-DF2, and RPBE has no dispersion, which can give a molecule a false barrier to landing. The model has only the film's own surface and buries free carbon only where a quantity says so, so it can miss the decomposition that ends a real window. It assumes that by-products never return, so that an uphill cycle can run, that a dose of Si or B limits itself, and that just one layer of a compound film can react in a cycle, and mixes freely. It also assumes that H and a co-reactant's own species don't crowd the precursor's, though in DFT's layers they do. Many windows rest on that, so a note gives rev-vdW-DF2's value with shared crowding where it differs. Each cycle has its own list of steps, whose choice can change a carbon-bearing precursor's growth hundreds of times, and decide whether there is any. A full layer can jam, since a step's products need their whole size in it, which can give a false lack of growth. Growth can be very sensitive to those sizes: making one residue 7% smaller cut one cycle's a hundredfold, and giving fragments that differ only in H their own sizes, in place of one, moved some onsets by over 200 K, in several functionals alike. Growth counts as the film's where it's near its composition, the precursor doesn't go on depositing with its residues, and no one foreign solid stays favoured, with over one atom a nm² of its foreign elements on the face, through all the doses (in unlimited growth, the precursor's) of the last cycle, or of most of the last ones where they swing. One usually is after some dose, so a real film may be impure. Growth doesn't count as self-limited where a longer dose of the precursor, or of a co-reactant with Al or Zn, was found to raise the deposit steeply, to several layers. All four functionals put every checked deposition from a halide, a carbonyl or RuO4 too far uphill, by about half of its enthalpy's mean size, so a lack of growth, or etching, may be false even where they agree. This model missed our pass mark against published processes (70% of each outcome right, and temperatures within 50 K, better than guessing their median and 75% in order). So did an earlier version, whose cases guided its changes. It ran at its own doses, on flat faces, and is fitted to no case, but wasn't built blind to any. Growth counted, self-limited or not, at any temperature that the paper tried, unless one foreign solid stayed favoured. The figures are rev-vdW-DF2's. Its new cases are too few for a pass. Of 6 processes that grew the metal, it grew it in 3, but all of those are just old cases with one more dose. In 6 that grew an oxide or a nitride, it grew no metal, but nothing else either. For 7 precursors, its temperatures of decomposition were a mean 219 K from the published ones (42% of the absolute temperature; +162 K with its sign), or 120 K (23%; +40 K) if their carbon can become graphite, against 85 K for guessing their median. Many of the published ones are only upper bounds, and one is disputed. On the old cases, which are no test of the changes, it grew the metal in 19 of the 24 that did (RPBE in 4, and rev-vdW-DF2 in 2 if every adsorbate crowds every other), and wrongly in 3 of the 11 that didn't. It was off by 78 K (16%; +58 K) in 18 lowest reported temperatures of growth, against 47 K for guessing, and by 267 K (50%; +255 K) in 8 of decomposition, or 126 K (24%; +37 K) with graphite, against 86 K. Temperatures outside 50 to 650 °C count as those ends, and without graphite 9 of the 15 precursors didn't decompose below 650 °C. Most of the processes that grew the metal burn the ligands of Ru, Rh or Ir, and none confirms the model's growth from a chloride, or of a silicide or an aluminide. The model also missed our pass mark on published processes for Co, Cu, Ni, Pt, W and four nitrides, with no silicide or aluminide among them. They were listed beforehand, but the model was then changed after runs on closely related cycles, and a few weren't calculated. In rev-vdW-DF2 it grew the metal in 13 of 15 that did (7 if every adsorbate crowds every other, and 4 in RPBE), though two of those were only a Cu precursor's own decomposition. The count stayed at 13 until more of nitrogen's steps were added, which made it 14, but that came after these results had been seen, so the gain is no test. It grew the metal in just 2 of 12 more that had been set aside as poorer tests. It grew a conducting nitride in 2 of 10 that did, and only from 450 °C. Of 28 that gave an oxide, another nitride or nothing, it wrongly grew the conductor in 11 (4 with that crowding), and nothing in 14. With O₂ or O₃ as the only co-reactant, all 12 processes of Co, Cu, Ni and W really gave oxides, but it gave the metal in 7. It was off by a mean 122 K (23% of the absolute temperature; +89 K with its sign) in 11 lowest reported temperatures of growth, most of all on the nitrides, against 79 K for guessing their median. In 11 temperatures of decomposition, many only bounds and none on Cu or Ni, it was off by 264 K (51%; +264 K), or 135 K (26%; +84 K) with graphite, against 66 K. Those figures count as 650 °C the 2 that didn't grow below that, and the 7 that didn't decompose (1 with graphite)."], "members": [{"member": "Si2Cl6 and then H2", "note": "None up to 923 K in rev-vdW-DF2, optB88-vdW and RPBE. The cycles already deposit from 698 K in rev-vdW-DF2 (solid C) and 698 K in r²SCAN+rVV10 (solid SiC), and only the favouring of that solid keeps this from counting. How much of it would form wasn't calculated. Any metal from the precursor by itself grows at this compound face's rates, though it would soon cover the face, so such growth may be false. The precursor's carbon has no sink in the model's main runs, so any that stays shuts the face, and limits the growth by assumption. A lack of deposition by the precursor alone, or a window's upper end, is therefore no sign that it's stable. In the other limit, if its carbon can also become graphite with no barrier, which may be too easy, the precursor alone first goes on depositing at 400 °C in rev-vdW-DF2. Only bare C atoms and chains become graphite, so any other fragments can jam the face, and delay that by over 100 K.", "r²SCAN+rVV10": 773.0}, {"member": "Si2H6", "note": "None up to 923 K in rev-vdW-DF2, r²SCAN+rVV10, optB88-vdW and RPBE. Any metal from the precursor by itself grows at this compound face's rates, though it would soon cover the face, so such growth may be false. The precursor's carbon has no sink in the model's main runs, so any that stays shuts the face, and limits the growth by assumption. A lack of deposition by the precursor alone, or a window's upper end, is therefore no sign that it's stable. In the other limit, if its carbon can also become graphite with no barrier, which may be too easy, the precursor alone first goes on depositing at 400 °C in rev-vdW-DF2. Only bare C atoms and chains become graphite, so any other fragments can jam the face, and delay that by over 100 K."}, {"member": "Si3H8", "note": "None up to 923 K in rev-vdW-DF2, r²SCAN+rVV10, optB88-vdW and RPBE. Any metal from the precursor by itself grows at this compound face's rates, though it would soon cover the face, so such growth may be false. The precursor's carbon has no sink in the model's main runs, so any that stays shuts the face, and limits the growth by assumption. A lack of deposition by the precursor alone, or a window's upper end, is therefore no sign that it's stable. In the other limit, if its carbon can also become graphite with no barrier, which may be too easy, the precursor alone first goes on depositing at 400 °C in rev-vdW-DF2. Only bare C atoms and chains become graphite, so any other fragments can jam the face, and delay that by over 100 K."}, {"member": "SiCl4 and then H2", "note": "None up to 923 K in rev-vdW-DF2, optB88-vdW and RPBE. The cycles already deposit from 698 K in rev-vdW-DF2 (solid C) and 698 K in r²SCAN+rVV10 (solid SiC), and only the favouring of that solid keeps this from counting. How much of it would form wasn't calculated. Any metal from the precursor by itself grows at this compound face's rates, though it would soon cover the face, so such growth may be false. The precursor's carbon has no sink in the model's main runs, so any that stays shuts the face, and limits the growth by assumption. A lack of deposition by the precursor alone, or a window's upper end, is therefore no sign that it's stable. In the other limit, if its carbon can also become graphite with no barrier, which may be too easy, the precursor alone first goes on depositing at 400 °C in rev-vdW-DF2. Only bare C atoms and chains become graphite, so any other fragments can jam the face, and delay that by over 100 K. ", "r²SCAN+rVV10": 773.0}, {"member": "SiH2Cl2", "note": "None up to 923 K in rev-vdW-DF2, r²SCAN+rVV10, optB88-vdW and RPBE. The cycles already deposit from 848 K in rev-vdW-DF2 (solid C) and 773 K in optB88-vdW (solid C), and only the favouring of that solid keeps this from counting. How much of it would form wasn't calculated. Any metal from the precursor by itself grows at this compound face's rates, though it would soon cover the face, so such growth may be false. The precursor's carbon has no sink in the model's main runs, so any that stays shuts the face, and limits the growth by assumption. A lack of deposition by the precursor alone, or a window's upper end, is therefore no sign that it's stable. In the other limit, if its carbon can also become graphite with no barrier, which may be too easy, the precursor alone first goes on depositing at 400 °C in rev-vdW-DF2. Only bare C atoms and chains become graphite, so any other fragments can jam the face, and delay that by over 100 K. Near or below the simulated amounts of SiCl*, DFT's layers rebuild the face or react, so their saturation is unsure, and a real face may go on reacting."}, {"member": "SiH2I2", "note": "None up to 923 K in rev-vdW-DF2, r²SCAN+rVV10, optB88-vdW and RPBE. Any metal from the precursor by itself grows at this compound face's rates, though it would soon cover the face, so such growth may be false. The precursor's carbon has no sink in the model's main runs, so any that stays shuts the face, and limits the growth by assumption. A lack of deposition by the precursor alone, or a window's upper end, is therefore no sign that it's stable. In the other limit, if its carbon can also become graphite with no barrier, which may be too easy, the precursor alone first goes on depositing at 400 °C in rev-vdW-DF2. Only bare C atoms and chains become graphite, so any other fragments can jam the face, and delay that by over 100 K."}, {"member": "SiH3CH3", "note": "None up to 923 K in rev-vdW-DF2, r²SCAN+rVV10, optB88-vdW and RPBE. Any metal from the precursor by itself grows at this compound face's rates, though it would soon cover the face, so such growth may be false. The precursor's carbon has no sink in the model's main runs, so any that stays shuts the face, and limits the growth by assumption. A lack of deposition by the precursor alone, or a window's upper end, is therefore no sign that it's stable. In the other limit, if its carbon can also become graphite with no barrier, which may be too easy, the precursor alone first goes on depositing at 400 °C in rev-vdW-DF2. Only bare C atoms and chains become graphite, so any other fragments can jam the face, and delay that by over 100 K."}, {"member": "SiH3Cl", "note": "None up to 923 K in rev-vdW-DF2, r²SCAN+rVV10, optB88-vdW and RPBE. Any metal from the precursor by itself grows at this compound face's rates, though it would soon cover the face, so such growth may be false. The precursor's carbon has no sink in the model's main runs, so any that stays shuts the face, and limits the growth by assumption. A lack of deposition by the precursor alone, or a window's upper end, is therefore no sign that it's stable. In the other limit, if its carbon can also become graphite with no barrier, which may be too easy, the precursor alone first goes on depositing at 400 °C in rev-vdW-DF2. Only bare C atoms and chains become graphite, so any other fragments can jam the face, and delay that by over 100 K. Near or below the simulated amounts of SiCl*, DFT's layers rebuild the face or react, so their saturation is unsure, and a real face may go on reacting."}, {"member": "SiH3N(CH3)2", "note": "None up to 923 K in rev-vdW-DF2, r²SCAN+rVV10, optB88-vdW and RPBE. Any metal from the precursor by itself grows at this compound face's rates, though it would soon cover the face, so such growth may be false. The precursor's carbon has no sink in the model's main runs, so any that stays shuts the face, and limits the growth by assumption. A lack of deposition by the precursor alone, or a window's upper end, is therefore no sign that it's stable. In the other limit, if its carbon can also become graphite with no barrier, which may be too easy, the precursor alone first goes on depositing at 400 °C in rev-vdW-DF2. Only bare C atoms and chains become graphite, so any other fragments can jam the face, and delay that by over 100 K."}, {"member": "SiH4", "note": "None up to 923 K in rev-vdW-DF2, r²SCAN+rVV10, optB88-vdW and RPBE. Any metal from the precursor by itself grows at this compound face's rates, though it would soon cover the face, so such growth may be false. The precursor's carbon has no sink in the model's main runs, so any that stays shuts the face, and limits the growth by assumption. A lack of deposition by the precursor alone, or a window's upper end, is therefore no sign that it's stable. In the other limit, if its carbon can also become graphite with no barrier, which may be too easy, the precursor alone first goes on depositing at 400 °C in rev-vdW-DF2. Only bare C atoms and chains become graphite, so any other fragments can jam the face, and delay that by over 100 K."}, {"member": "SiH4 and then H2", "note": "None up to 923 K in RPBE. With shared crowding, none. The cycles already deposit from 698 K in rev-vdW-DF2 (solid SiC), 698 K in r²SCAN+rVV10 (solid SiC) and 698 K in optB88-vdW (solid SiC), and only the favouring of that solid keeps this from counting. How much of it would form wasn't calculated. Any metal from the precursor by itself grows at this compound face's rates, though it would soon cover the face, so such growth may be false. The precursor's carbon has no sink in the model's main runs, so any that stays shuts the face, and limits the growth by assumption. A lack of deposition by the precursor alone, or a window's upper end, is therefore no sign that it's stable. In the other limit, if its carbon can also become graphite with no barrier, which may be too easy, the precursor alone first goes on depositing at 400 °C in rev-vdW-DF2. Only bare C atoms and chains become graphite, so any other fragments can jam the face, and delay that by over 100 K.", "rev-vdW-DF2": 798.0, "r²SCAN+rVV10": 773.0, "optB88-vdW": 798.0}, {"member": "SiHCl3 and then H2", "note": "None up to 923 K in rev-vdW-DF2, r²SCAN+rVV10, optB88-vdW and RPBE. Any metal from the precursor by itself grows at this compound face's rates, though it would soon cover the face, so such growth may be false. The precursor's carbon has no sink in the model's main runs, so any that stays shuts the face, and limits the growth by assumption. A lack of deposition by the precursor alone, or a window's upper end, is therefore no sign that it's stable. In the other limit, if its carbon can also become graphite with no barrier, which may be too easy, the precursor alone first goes on depositing at 400 °C in rev-vdW-DF2. Only bare C atoms and chains become graphite, so any other fragments can jam the face, and delay that by over 100 K. Up to 400 °C the film is etched as CoCl2 in only some functionals (375 to 400 °C in r²SCAN+rVV10; 375 to 400 °C in optB88-vdW; 400 °C in RPBE), so that may be their error."}]}, {"quantity": "the width of the film's window of self-limited growth up to 400 °C, in K (25 for each temperature in it)", "methods_and_checks": ["Our own mean-field simulations of thermal ALD on one face of the film, every 25 °C from 50 to 650 °C, with rate constants from plane-wave DFT: rev-vdW-DF2's structures and vibrations, and each functional's single points. Doses are 10 Pa of the precursor for 2 s and 100 Pa of each co-reactant for 10 s. optB88-vdW is close kin to rev-vdW-DF2, and RPBE has no dispersion, which can give a molecule a false barrier to landing. The model has only the film's own surface and buries free carbon only where a quantity says so, so it can miss the decomposition that ends a real window. It assumes that by-products never return, so that an uphill cycle can run, that a dose of Si or B limits itself, and that just one layer of a compound film can react in a cycle, and mixes freely. It also assumes that H and a co-reactant's own species don't crowd the precursor's, though in DFT's layers they do. Many windows rest on that, so a note gives rev-vdW-DF2's value with shared crowding where it differs. Each cycle has its own list of steps, whose choice can change a carbon-bearing precursor's growth hundreds of times, and decide whether there is any. A full layer can jam, since a step's products need their whole size in it, which can give a false lack of growth. Growth can be very sensitive to those sizes: making one residue 7% smaller cut one cycle's a hundredfold, and giving fragments that differ only in H their own sizes, in place of one, moved some onsets by over 200 K, in several functionals alike. Growth counts as the film's where it's near its composition, the precursor doesn't go on depositing with its residues, and no one foreign solid stays favoured, with over one atom a nm² of its foreign elements on the face, through all the doses (in unlimited growth, the precursor's) of the last cycle, or of most of the last ones where they swing. One usually is after some dose, so a real film may be impure. Growth doesn't count as self-limited where a longer dose of the precursor, or of a co-reactant with Al or Zn, was found to raise the deposit steeply, to several layers. All four functionals put every checked deposition from a halide, a carbonyl or RuO4 too far uphill, by about half of its enthalpy's mean size, so a lack of growth, or etching, may be false even where they agree. This model missed our pass mark against published processes (70% of each outcome right, and temperatures within 50 K, better than guessing their median and 75% in order). So did an earlier version, whose cases guided its changes. It ran at its own doses, on flat faces, and is fitted to no case, but wasn't built blind to any. Growth counted, self-limited or not, at any temperature that the paper tried, unless one foreign solid stayed favoured. The figures are rev-vdW-DF2's. Its new cases are too few for a pass. Of 6 processes that grew the metal, it grew it in 3, but all of those are just old cases with one more dose. In 6 that grew an oxide or a nitride, it grew no metal, but nothing else either. For 7 precursors, its temperatures of decomposition were a mean 219 K from the published ones (42% of the absolute temperature; +162 K with its sign), or 120 K (23%; +40 K) if their carbon can become graphite, against 85 K for guessing their median. Many of the published ones are only upper bounds, and one is disputed. On the old cases, which are no test of the changes, it grew the metal in 19 of the 24 that did (RPBE in 4, and rev-vdW-DF2 in 2 if every adsorbate crowds every other), and wrongly in 3 of the 11 that didn't. It was off by 78 K (16%; +58 K) in 18 lowest reported temperatures of growth, against 47 K for guessing, and by 267 K (50%; +255 K) in 8 of decomposition, or 126 K (24%; +37 K) with graphite, against 86 K. Temperatures outside 50 to 650 °C count as those ends, and without graphite 9 of the 15 precursors didn't decompose below 650 °C. Most of the processes that grew the metal burn the ligands of Ru, Rh or Ir, and none confirms the model's growth from a chloride, or of a silicide or an aluminide. The model also missed our pass mark on published processes for Co, Cu, Ni, Pt, W and four nitrides, with no silicide or aluminide among them. They were listed beforehand, but the model was then changed after runs on closely related cycles, and a few weren't calculated. In rev-vdW-DF2 it grew the metal in 13 of 15 that did (7 if every adsorbate crowds every other, and 4 in RPBE), though two of those were only a Cu precursor's own decomposition. The count stayed at 13 until more of nitrogen's steps were added, which made it 14, but that came after these results had been seen, so the gain is no test. It grew the metal in just 2 of 12 more that had been set aside as poorer tests. It grew a conducting nitride in 2 of 10 that did, and only from 450 °C. Of 28 that gave an oxide, another nitride or nothing, it wrongly grew the conductor in 11 (4 with that crowding), and nothing in 14. With O₂ or O₃ as the only co-reactant, all 12 processes of Co, Cu, Ni and W really gave oxides, but it gave the metal in 7. It was off by a mean 122 K (23% of the absolute temperature; +89 K with its sign) in 11 lowest reported temperatures of growth, most of all on the nitrides, against 79 K for guessing their median. In 11 temperatures of decomposition, many only bounds and none on Cu or Ni, it was off by 264 K (51%; +264 K), or 135 K (26%; +84 K) with graphite, against 66 K. Those figures count as 650 °C the 2 that didn't grow below that, and the 7 that didn't decompose (1 with graphite)."], "members": [{"member": "Si2Cl6 and then H2", "note": "Any metal from the precursor by itself grows at this compound face's rates, though it would soon cover the face, so such growth may be false. The precursor's carbon has no sink in the model's main runs, so any that stays shuts the face, and limits the growth by assumption. A lack of deposition by the precursor alone, or a window's upper end, is therefore no sign that it's stable. In the other limit, if its carbon can also become graphite with no barrier, which may be too easy, the precursor alone first goes on depositing at 400 °C in rev-vdW-DF2. Only bare C atoms and chains become graphite, so any other fragments can jam the face, and delay that by over 100 K.", "rev-vdW-DF2": 0.0, "r²SCAN+rVV10": 0.0, "optB88-vdW": 0.0, "RPBE": 0.0}, {"member": "Si2H6", "note": "Any metal from the precursor by itself grows at this compound face's rates, though it would soon cover the face, so such growth may be false. The precursor's carbon has no sink in the model's main runs, so any that stays shuts the face, and limits the growth by assumption. A lack of deposition by the precursor alone, or a window's upper end, is therefore no sign that it's stable. In the other limit, if its carbon can also become graphite with no barrier, which may be too easy, the precursor alone first goes on depositing at 400 °C in rev-vdW-DF2. Only bare C atoms and chains become graphite, so any other fragments can jam the face, and delay that by over 100 K.", "rev-vdW-DF2": 0.0, "r²SCAN+rVV10": 0.0, "optB88-vdW": 0.0, "RPBE": 0.0}, {"member": "Si3H8", "note": "Any metal from the precursor by itself grows at this compound face's rates, though it would soon cover the face, so such growth may be false. The precursor's carbon has no sink in the model's main runs, so any that stays shuts the face, and limits the growth by assumption. A lack of deposition by the precursor alone, or a window's upper end, is therefore no sign that it's stable. In the other limit, if its carbon can also become graphite with no barrier, which may be too easy, the precursor alone first goes on depositing at 400 °C in rev-vdW-DF2. Only bare C atoms and chains become graphite, so any other fragments can jam the face, and delay that by over 100 K.", "rev-vdW-DF2": 0.0, "r²SCAN+rVV10": 0.0, "optB88-vdW": 0.0, "RPBE": 0.0}, {"member": "SiCl4 and then H2", "note": "Any metal from the precursor by itself grows at this compound face's rates, though it would soon cover the face, so such growth may be false. The precursor's carbon has no sink in the model's main runs, so any that stays shuts the face, and limits the growth by assumption. A lack of deposition by the precursor alone, or a window's upper end, is therefore no sign that it's stable. In the other limit, if its carbon can also become graphite with no barrier, which may be too easy, the precursor alone first goes on depositing at 400 °C in rev-vdW-DF2. Only bare C atoms and chains become graphite, so any other fragments can jam the face, and delay that by over 100 K. ", "rev-vdW-DF2": 0.0, "r²SCAN+rVV10": 0.0, "optB88-vdW": 0.0, "RPBE": 0.0}, {"member": "SiH2Cl2", "note": "Any metal from the precursor by itself grows at this compound face's rates, though it would soon cover the face, so such growth may be false. The precursor's carbon has no sink in the model's main runs, so any that stays shuts the face, and limits the growth by assumption. A lack of deposition by the precursor alone, or a window's upper end, is therefore no sign that it's stable. In the other limit, if its carbon can also become graphite with no barrier, which may be too easy, the precursor alone first goes on depositing at 400 °C in rev-vdW-DF2. Only bare C atoms and chains become graphite, so any other fragments can jam the face, and delay that by over 100 K. Near or below the simulated amounts of SiCl*, DFT's layers rebuild the face or react, so their saturation is unsure, and a real face may go on reacting.", "rev-vdW-DF2": 0.0, "r²SCAN+rVV10": 0.0, "optB88-vdW": 0.0, "RPBE": 0.0}, {"member": "SiH2I2", "note": "Any metal from the precursor by itself grows at this compound face's rates, though it would soon cover the face, so such growth may be false. The precursor's carbon has no sink in the model's main runs, so any that stays shuts the face, and limits the growth by assumption. A lack of deposition by the precursor alone, or a window's upper end, is therefore no sign that it's stable. In the other limit, if its carbon can also become graphite with no barrier, which may be too easy, the precursor alone first goes on depositing at 400 °C in rev-vdW-DF2. Only bare C atoms and chains become graphite, so any other fragments can jam the face, and delay that by over 100 K.", "rev-vdW-DF2": 0.0, "r²SCAN+rVV10": 0.0, "optB88-vdW": 0.0, "RPBE": 0.0}, {"member": "SiH3CH3", "note": "Any metal from the precursor by itself grows at this compound face's rates, though it would soon cover the face, so such growth may be false. The precursor's carbon has no sink in the model's main runs, so any that stays shuts the face, and limits the growth by assumption. A lack of deposition by the precursor alone, or a window's upper end, is therefore no sign that it's stable. In the other limit, if its carbon can also become graphite with no barrier, which may be too easy, the precursor alone first goes on depositing at 400 °C in rev-vdW-DF2. Only bare C atoms and chains become graphite, so any other fragments can jam the face, and delay that by over 100 K.", "rev-vdW-DF2": 0.0, "r²SCAN+rVV10": 0.0, "optB88-vdW": 0.0, "RPBE": 0.0}, {"member": "SiH3Cl", "note": "Any metal from the precursor by itself grows at this compound face's rates, though it would soon cover the face, so such growth may be false. The precursor's carbon has no sink in the model's main runs, so any that stays shuts the face, and limits the growth by assumption. A lack of deposition by the precursor alone, or a window's upper end, is therefore no sign that it's stable. In the other limit, if its carbon can also become graphite with no barrier, which may be too easy, the precursor alone first goes on depositing at 400 °C in rev-vdW-DF2. Only bare C atoms and chains become graphite, so any other fragments can jam the face, and delay that by over 100 K. Near or below the simulated amounts of SiCl*, DFT's layers rebuild the face or react, so their saturation is unsure, and a real face may go on reacting.", "rev-vdW-DF2": 0.0, "r²SCAN+rVV10": 0.0, "optB88-vdW": 0.0, "RPBE": 0.0}, {"member": "SiH3N(CH3)2", "note": "Any metal from the precursor by itself grows at this compound face's rates, though it would soon cover the face, so such growth may be false. The precursor's carbon has no sink in the model's main runs, so any that stays shuts the face, and limits the growth by assumption. A lack of deposition by the precursor alone, or a window's upper end, is therefore no sign that it's stable. In the other limit, if its carbon can also become graphite with no barrier, which may be too easy, the precursor alone first goes on depositing at 400 °C in rev-vdW-DF2. Only bare C atoms and chains become graphite, so any other fragments can jam the face, and delay that by over 100 K.", "rev-vdW-DF2": 0.0, "r²SCAN+rVV10": 0.0, "optB88-vdW": 0.0, "RPBE": 0.0}, {"member": "SiH4", "note": "Any metal from the precursor by itself grows at this compound face's rates, though it would soon cover the face, so such growth may be false. The precursor's carbon has no sink in the model's main runs, so any that stays shuts the face, and limits the growth by assumption. A lack of deposition by the precursor alone, or a window's upper end, is therefore no sign that it's stable. In the other limit, if its carbon can also become graphite with no barrier, which may be too easy, the precursor alone first goes on depositing at 400 °C in rev-vdW-DF2. Only bare C atoms and chains become graphite, so any other fragments can jam the face, and delay that by over 100 K.", "rev-vdW-DF2": 0.0, "r²SCAN+rVV10": 0.0, "optB88-vdW": 0.0, "RPBE": 0.0}, {"member": "SiH4 and then H2", "note": "Any metal from the precursor by itself grows at this compound face's rates, though it would soon cover the face, so such growth may be false. The precursor's carbon has no sink in the model's main runs, so any that stays shuts the face, and limits the growth by assumption. A lack of deposition by the precursor alone, or a window's upper end, is therefore no sign that it's stable. In the other limit, if its carbon can also become graphite with no barrier, which may be too easy, the precursor alone first goes on depositing at 400 °C in rev-vdW-DF2. Only bare C atoms and chains become graphite, so any other fragments can jam the face, and delay that by over 100 K.", "rev-vdW-DF2": 0.0, "r²SCAN+rVV10": 0.0, "optB88-vdW": 0.0, "RPBE": 0.0}, {"member": "SiHCl3 and then H2", "note": "Any metal from the precursor by itself grows at this compound face's rates, though it would soon cover the face, so such growth may be false. The precursor's carbon has no sink in the model's main runs, so any that stays shuts the face, and limits the growth by assumption. A lack of deposition by the precursor alone, or a window's upper end, is therefore no sign that it's stable. In the other limit, if its carbon can also become graphite with no barrier, which may be too easy, the precursor alone first goes on depositing at 400 °C in rev-vdW-DF2. Only bare C atoms and chains become graphite, so any other fragments can jam the face, and delay that by over 100 K. Up to 400 °C the film is etched as CoCl2 in only some functionals (375 to 400 °C in r²SCAN+rVV10; 375 to 400 °C in optB88-vdW; 400 °C in RPBE), so that may be their error.", "rev-vdW-DF2": 0.0, "r²SCAN+rVV10": 0.0, "optB88-vdW": 0.0, "RPBE": 0.0}], "agreement": {"margin": 25.0, "all methods but RPBE": {"on_each_member's_sign": {"agree": 0, "disagree": 0, "too_close_to_tell": 12}, "on_each_pair's_order": {"agree": 0, "disagree": 0, "too_close_to_tell": 66}}, "all methods": {"on_each_member's_sign": {"agree": 0, "disagree": 0, "too_close_to_tell": 12}, "on_each_pair's_order": {"agree": 0, "disagree": 0, "too_close_to_tell": 66}}, "r²SCAN+rVV10 against rev-vdW-DF2": {"on_each_member's_sign": {"agree": 0, "disagree": 0, "too_close_to_tell": 12}, "on_each_pair's_order": {"agree": 0, "disagree": 0, "too_close_to_tell": 66}, "mean_difference": 0.0, "mean_absolute_difference_as_percent_of_the_mean_size": null, "mean_absolute_difference_in_changes_between_members_as_percent_of_their_mean_size": null}, "optB88-vdW against rev-vdW-DF2": {"on_each_member's_sign": {"agree": 0, "disagree": 0, "too_close_to_tell": 12}, "on_each_pair's_order": {"agree": 0, "disagree": 0, "too_close_to_tell": 66}, "mean_difference": 0.0, "mean_absolute_difference_as_percent_of_the_mean_size": null, "mean_absolute_difference_in_changes_between_members_as_percent_of_their_mean_size": null}, "RPBE against rev-vdW-DF2": {"on_each_member's_sign": {"agree": 0, "disagree": 0, "too_close_to_tell": 12}, "on_each_pair's_order": {"agree": 0, "disagree": 0, "too_close_to_tell": 66}, "mean_difference": 0.0, "mean_absolute_difference_as_percent_of_the_mean_size": null, "mean_absolute_difference_in_changes_between_members_as_percent_of_their_mean_size": null}}}]}